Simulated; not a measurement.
{"series": "Selective deposition: Ru(PhEt)(Et-chd) [(1-ethyl-1,4-cyclohexadiene)(ethylbenzene)ruthenium] on a layer of each inhibitor on amorphous SiO₂ with 4.1 OH per nm²", "what_changes": "the inhibitor", "about": "These values are gathered from the members' own records, and the series may have further members that aren't given here. A pair of members is compared in the methods that have both. The methods disagree on it if two put it in opposite orders, each by more than any stated margin, and it's otherwise too close to tell if one is within that margin. Signs are counted likewise. A percentage is null where the mean size is within the margin. Agreement between methods doesn't show that they're right.", "quantities": [{"quantity": "the whole precursor's adsorption energy on the full layer, in eV", "methods_and_checks": ["Plane-wave PAW DFT on slabs in the DFT code. Learned potentials proposed the structures, r²SCAN+rVV10 converged them, and any other method is a single point on those. Energies have no zero-point terms. Each member has the fastest of its searched reactions, by transition-state theory at 250 °C and 10 Pa, so the sort can change along the series. A product can fall back until its by-product leaves, or until a further step uses it up, which is assumed to take a second. An H atom that splits off an arriving molecule on a metal is assumed not to return. The layer is one packing in a small periodic cell, on an ideal slab, and a missing molecule repeats in every cell. A real layer has a range of gaps, and boundaries and dirt, and can spread aside to make room. A co-reactant can also change it, as by hydrolysing a silane's remaining ligands. So these numbers don't say whether a real film grows. No barrier in a layer has been checked against a measurement. Forty cases on layers were searched again, from another seed and with twice the effort. In r²SCAN+rVV10, 76 bound states moved by 0.06 eV on average (5% of the binding), and three were lower by 0.2 to 0.9 eV. 126 reactions' tops moved by 0.15 eV (13% of their mean distance from the gas's level): 12 were lower by 0.2 to 1.3 eV, and 14 higher by 0.2 to 1.0. So the fastest rate at 250 °C moved over a hundredfold on 17 of 75 faces. Both searches share their potentials and their rules for sites, and can miss the same path. These are calculated steps on ideal slabs, and no forecast of whether or where a film grows, even where the methods agree. A rule that we built on such steps called 22 of 50 published cases of selective deposition rightly (44%), where always saying “no selectivity” gets 25."], "members": [{"member": "AcOH [acetic acid]", "r²SCAN+rVV10": -0.82, "rev-vdW-DF2": -0.71, "optB88-vdW": -1.08, "HSE06-D3(BJ)": -0.85}, {"member": "BuPO₃H₂ [butylphosphonic acid]", "r²SCAN+rVV10": -0.95, "rev-vdW-DF2": -0.87, "optB88-vdW": -1.23, "HSE06-D3(BJ)": -0.97}, {"member": "Si(nPr)(OMe)₃ [trimethoxy(propyl)silane]", "r²SCAN+rVV10": -0.72, "rev-vdW-DF2": -0.64, "optB88-vdW": -0.95, "HSE06-D3(BJ)": -0.71}, {"member": "SiMe₂(NMe₂)₂ [bis(dimethylamino)dimethylsilane]", "r²SCAN+rVV10": -0.86, "rev-vdW-DF2": -0.79, "optB88-vdW": -1.21, "HSE06-D3(BJ)": -0.93}]}, {"quantity": "the energy of the fastest reaction's top on the full layer, from the reactants, in eV", "methods_and_checks": ["Plane-wave PAW DFT on slabs in the DFT code. Learned potentials proposed the structures, r²SCAN+rVV10 converged them, and any other method is a single point on those. Energies have no zero-point terms. Each member has the fastest of its searched reactions, by transition-state theory at 250 °C and 10 Pa, so the sort can change along the series. A product can fall back until its by-product leaves, or until a further step uses it up, which is assumed to take a second. An H atom that splits off an arriving molecule on a metal is assumed not to return. The layer is one packing in a small periodic cell, on an ideal slab, and a missing molecule repeats in every cell. A real layer has a range of gaps, and boundaries and dirt, and can spread aside to make room. A co-reactant can also change it, as by hydrolysing a silane's remaining ligands. So these numbers don't say whether a real film grows. No barrier in a layer has been checked against a measurement. Forty cases on layers were searched again, from another seed and with twice the effort. In r²SCAN+rVV10, 76 bound states moved by 0.06 eV on average (5% of the binding), and three were lower by 0.2 to 0.9 eV. 126 reactions' tops moved by 0.15 eV (13% of their mean distance from the gas's level): 12 were lower by 0.2 to 1.3 eV, and 14 higher by 0.2 to 1.0. So the fastest rate at 250 °C moved over a hundredfold on 17 of 75 faces. Both searches share their potentials and their rules for sites, and can miss the same path. These are calculated steps on ideal slabs, and no forecast of whether or where a film grows, even where the methods agree. A rule that we built on such steps called 22 of 50 published cases of selective deposition rightly (44%), where always saying “no selectivity” gets 25."], "members": [{"member": "AcOH [acetic acid]", "note": "[C₂H₃O₂]* + Ru(PhEt)(Et-chd) → [C₂H₃O₂]Ru(PhEt)* + Et-chd, where the inhibitor's group is in square brackets. Its top is a constrained structure, and no saddle. Its products apart lie higher still.", "r²SCAN+rVV10": 1.48, "rev-vdW-DF2": 1.56, "optB88-vdW": 1.06, "HSE06-D3(BJ)": 1.53}, {"member": "BuPO₃H₂ [butylphosphonic acid]", "note": "[C₄H₁₀O₃P]* + Ru(PhEt)(Et-chd) → [C₄H₁₀O₃P]Ru(PhEt)* + Et-chd, where the inhibitor's group is in square brackets. It rises to its products."}, {"member": "Si(nPr)(OMe)₃ [trimethoxy(propyl)silane]", "note": "[C₅H₁₃O₂Si]* + Ru(PhEt)(Et-chd) → [C₅H₁₃O₂Si]Ru(PhEt)* + Et-chd, where the inhibitor's group is in square brackets. Its top is a constrained structure, and no saddle. The path was still rising at its top, so the true one may be higher, unless that rise was only the springs' strain.", "r²SCAN+rVV10": 2.3, "rev-vdW-DF2": 2.42, "optB88-vdW": 1.94, "HSE06-D3(BJ)": 2.33}, {"member": "SiMe₂(NMe₂)₂ [bis(dimethylamino)dimethylsilane]", "note": "Ru(PhEt)(Et-chd) → Ru(PhEt)* + Et-chd. Its top is a constrained structure, and no saddle. The path was still rising at its top, so the true one may be higher, unless that rise was only the springs' strain. Somewhere on its path other bonds changed too, or an inhibitor was pushed up.", "r²SCAN+rVV10": 2.19, "rev-vdW-DF2": 2.4, "optB88-vdW": 1.81, "HSE06-D3(BJ)": 2.21}]}, {"quantity": "the whole precursor's adsorption energy on the layer with one molecule missing, in eV", "methods_and_checks": ["Plane-wave PAW DFT on slabs in the DFT code. Learned potentials proposed the structures, r²SCAN+rVV10 converged them, and any other method is a single point on those. Energies have no zero-point terms. Each member has the fastest of its searched reactions, by transition-state theory at 250 °C and 10 Pa, so the sort can change along the series. A product can fall back until its by-product leaves, or until a further step uses it up, which is assumed to take a second. An H atom that splits off an arriving molecule on a metal is assumed not to return. The layer is one packing in a small periodic cell, on an ideal slab, and a missing molecule repeats in every cell. A real layer has a range of gaps, and boundaries and dirt, and can spread aside to make room. A co-reactant can also change it, as by hydrolysing a silane's remaining ligands. So these numbers don't say whether a real film grows. No barrier in a layer has been checked against a measurement. Forty cases on layers were searched again, from another seed and with twice the effort. In r²SCAN+rVV10, 76 bound states moved by 0.06 eV on average (5% of the binding), and three were lower by 0.2 to 0.9 eV. 126 reactions' tops moved by 0.15 eV (13% of their mean distance from the gas's level): 12 were lower by 0.2 to 1.3 eV, and 14 higher by 0.2 to 1.0. So the fastest rate at 250 °C moved over a hundredfold on 17 of 75 faces. Both searches share their potentials and their rules for sites, and can miss the same path. These are calculated steps on ideal slabs, and no forecast of whether or where a film grows, even where the methods agree. A rule that we built on such steps called 22 of 50 published cases of selective deposition rightly (44%), where always saying “no selectivity” gets 25."], "members": [{"member": "AcOH [acetic acid]", "r²SCAN+rVV10": -0.81, "rev-vdW-DF2": -0.75, "optB88-vdW": -1.16, "HSE06-D3(BJ)": -0.9}, {"member": "BuPO₃H₂ [butylphosphonic acid]", "r²SCAN+rVV10": -0.94, "rev-vdW-DF2": -0.89, "optB88-vdW": -1.44, "HSE06-D3(BJ)": -1.07}, {"member": "Si(nPr)(OMe)₃ [trimethoxy(propyl)silane]", "r²SCAN+rVV10": -1.03, "rev-vdW-DF2": -0.9, "optB88-vdW": -1.34, "HSE06-D3(BJ)": -1.02}, {"member": "SiMe₂(NMe₂)₂ [bis(dimethylamino)dimethylsilane]", "r²SCAN+rVV10": -1.04, "rev-vdW-DF2": -0.96, "optB88-vdW": -1.42, "HSE06-D3(BJ)": -1.13}]}, {"quantity": "the energy of the fastest reaction's top on the layer with one molecule missing, from the reactants, in eV", "methods_and_checks": ["Plane-wave PAW DFT on slabs in the DFT code. Learned potentials proposed the structures, r²SCAN+rVV10 converged them, and any other method is a single point on those. Energies have no zero-point terms. Each member has the fastest of its searched reactions, by transition-state theory at 250 °C and 10 Pa, so the sort can change along the series. A product can fall back until its by-product leaves, or until a further step uses it up, which is assumed to take a second. An H atom that splits off an arriving molecule on a metal is assumed not to return. The layer is one packing in a small periodic cell, on an ideal slab, and a missing molecule repeats in every cell. A real layer has a range of gaps, and boundaries and dirt, and can spread aside to make room. A co-reactant can also change it, as by hydrolysing a silane's remaining ligands. So these numbers don't say whether a real film grows. No barrier in a layer has been checked against a measurement. Forty cases on layers were searched again, from another seed and with twice the effort. In r²SCAN+rVV10, 76 bound states moved by 0.06 eV on average (5% of the binding), and three were lower by 0.2 to 0.9 eV. 126 reactions' tops moved by 0.15 eV (13% of their mean distance from the gas's level): 12 were lower by 0.2 to 1.3 eV, and 14 higher by 0.2 to 1.0. So the fastest rate at 250 °C moved over a hundredfold on 17 of 75 faces. Both searches share their potentials and their rules for sites, and can miss the same path. These are calculated steps on ideal slabs, and no forecast of whether or where a film grows, even where the methods agree. A rule that we built on such steps called 22 of 50 published cases of selective deposition rightly (44%), where always saying “no selectivity” gets 25."], "members": [{"member": "AcOH [acetic acid]", "note": "O–H* + Ru(PhEt)(Et-chd) → O–Ru(PhEt)(Et-chd·H)*.", "rev-vdW-DF2": 0.94, "optB88-vdW": 0.4, "HSE06-D3(BJ)": 0.97}, {"member": "BuPO₃H₂ [butylphosphonic acid]", "note": "[C₄H₁₀O₃P]* + Ru(PhEt)(Et-chd) → [C₄H₁₀O₃P]Ru(PhEt)* + Et-chd, where the inhibitor's group is in square brackets. Its top is a constrained structure, and no saddle. Its products apart lie higher still.", "r²SCAN+rVV10": 1.55, "rev-vdW-DF2": 1.71, "optB88-vdW": 0.94, "HSE06-D3(BJ)": 1.48}, {"member": "Si(nPr)(OMe)₃ [trimethoxy(propyl)silane]", "note": "O–H* + Ru(PhEt)(Et-chd) → O–Ru(PhEt)(Et-chd·H)*. Its top is a constrained structure, and no saddle.", "r²SCAN+rVV10": 1.27, "rev-vdW-DF2": 1.41, "optB88-vdW": 0.88, "HSE06-D3(BJ)": 1.43}, {"member": "SiMe₂(NMe₂)₂ [bis(dimethylamino)dimethylsilane]", "note": "O–H* + Ru(PhEt)(Et-chd) → O–Ru(PhEt)(Et-chd·H)*.", "r²SCAN+rVV10": 0.75, "rev-vdW-DF2": 0.94, "optB88-vdW": 0.33, "HSE06-D3(BJ)": 0.82}]}]}